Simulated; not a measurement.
{"formula": "Ba2CuGaS4", "space_group": "P2_1/m", "property": "Bader charges", "method": {"name": "r²SCAN, with Bader's analysis of the density", "program": "our DFT code", "known_error": "In our tests on over 100 crystals, our DFT code's and VASP's mean charges of an element differed by 0.01 e in the median, and by about 0.3 e at most, in perchlorates, where our DFT code's match a calculation with all the electrons."}, "notes": ["Sites are numbered by element in the order of the structure's list, and are given only where an element's atoms differ by 0.05 e or more.", "A Bader charge is not an oxidation state: in a salt it's usually smaller, and in an alloy it also counts how the atoms share the space.", "Our own script averages the atoms' charges, and gives any maximum of the density on a bond between two like atoms of a non-metal or metalloid to those atoms.", "The remaining notes are on the crystal's structure and ground state.", "r²SCAN puts Cu's and Ag's filled d levels too high, so such a compound's gap is typically 0.6 to 1.1 eV too narrow, and can close."], "structure": {"cell": {"a": 7.243, "b": 6.963, "c": 8.046, "beta": 106.23}, "sites": [["Ba", "2e", 0.2429, 0.25, 0.4377], ["Ba", "2e", 0.2555, 0.25, 0.9369], ["Cu", "2e", 0.737, 0.25, 0.3087], ["Ga", "2e", 0.7129, 0.25, 0.8024], ["S", "2e", 0.891, 0.25, 0.0917], ["S", "2e", 0.8915, 0.25, 0.6032], ["S", "4f", 0.4933, 0.003, 0.2513]], "relaxed_in": "r²SCAN", "starting_structure": "a guess, made by putting other elements into another crystal's structure, and relaxing or resizing it with learned potentials"}, "values": {"mean_charges_e": {"Ba": 1.49, "Cu": 0.51, "Ga": 1.25, "S": -1.19}, "charges_of_unlike_sites_e": {"S1": -1.16, "S2": -1.16, "S3": -1.21}, "mean_basin_volumes_Å3": {"Ba": 26.0, "Cu": 14.7, "Ga": 12.6, "S": 28.9}}, "ground_state": {"method": "r²SCAN", "program": "our DFT code", "energy_above_hull_meV_per_atom": 7, "magnetic_order": "none"}, "run_times": {"this_property": ["Our DFT code, r²SCAN single point with Bader charges (16 atoms, 96 k-points): 20 s on 16 vCPUs (AMD EPYC)."]}}